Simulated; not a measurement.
{"title": "Diffusion of Ag through TiB₂, as an interstitial", "series": ["Ag in conducting borides, oxides and phosphides, between the sites", "Guests in TiB₂, between the sites"], "method": "Plane-wave PAW DFT in our DFT code, in a neutral periodic cell of the ideal crystal, of fixed size, at 0 K, with no zero-point energy or spin–orbit coupling. The learned potential PET-OMat-S 1.0 proposed starting structures, and gives none of the values. r²SCAN relaxed them with quicker settings: a 2×2×2 k-mesh, a smearing of 0.2 eV, coarser grids, larger cores for a host's late metals, and plane waves that fade out around 390 eV. r²SCAN's energies are single points at those structures, on a 6×6×5 mesh (interpolated from a coarser one) with that cutoff at 450 eV and a search for lower electronic and magnetic states, and are extrapolated from a smearing of 0.1 eV to none. PBEsol, RPBE and optB86b-vdW gave single points on the coarse mesh, with spin only where r²SCAN has moments and with those structures stretched to each one's own lattice, and take r²SCAN's correction for the mesh. HSE06 did likewise at r²SCAN's lattice, for r²SCAN's lowest form and highest saddle alone, though a hybrid on so coarse a mesh is unreliable in a conductor.", "search": "The potential found 16 forms and tried 72 paths between them. r²SCAN then made 20 relaxations, screened the saddles that could matter by single points, and made 3 climbing-image elastic bands, from bent starts. No saddle's vibrations were calculated. The search lets the guest push out a host atom that stays near, but adds no other defect to the ideal crystal. This is diffusion through the perfect lattice, while in a real film grain boundaries are often much faster.", "definitions": "The migration barrier is the highest saddle of the lowest path found on which the guest can travel without end, over the defect's lowest form. The highest saddle over the guest's own element is the solution energy plus the barrier. The guest comes from face-centred cubic Ag. A relaxation volume is by how much the defect would swell the crystal at a fixed shape (which the bulk modulus also assumes), and directions are on the conventional cell's three axes.", "known_errors": "Interstitials' barriers in compounds haven't been checked against measurements. In tests, a final mesh 1.6 times as dense moved 9 barriers by 0.01 eV on average (0.4% of their size, and 0.03 eV at most), and 21 vacancies' formation energies by 0.03 eV on average (1.4% of their size, and 0.13 eV at most). Cells of twice the size moved 14 barriers by 0.09 eV on average (3.0% of their size, and 0.39 eV at most), and 12 vacancies' formation energies by 0.07 eV on average (2.3% of their size, and 0.29 eV at most). VASP in our DFT code's place moved 7 barriers by 0.01 eV on average (0.3% of their size, and 0.02 eV at most), and 4 vacancies' formation energies by 0.01 eV on average (0.3% of their size, and 0.02 eV at most). The search can miss a lower path or form. Of 53 routes that a test searched again, twice as hard and with other potentials, 4 ended with a saddle or a resting form over 0.1 eV lower, and 2 with one that much higher, by up to 23% of the barrier. ", "host": {"name": "TiB₂", "structure": "AlB₂ type", "space_group": "P6/mmm (191)", "r²SCAN lattice constants, Å": [3.025, 3.025, 3.222], "r²SCAN bulk modulus, GPa": 263, "supercell": "192 sites, at least 12.1 Å from their images", "formation energy, eV per atom": {"r²SCAN": -1.12, "PBEsol": -1.13, "RPBE": -1.04, "optB86b-vdW": -1.1}, "r²SCAN mean Bader charges, e": {"Ti": 1.54, "B": -0.77}, "r²SCAN chemical potentials, in eV from the pure elements'": {"Ti-rich": {"Ti": 0.0, "B": -1.68}, "B-rich": {"Ti": -3.36, "B": 0.0}}}, "values": {"migration barrier, eV": {"r²SCAN": 1.93, "PBEsol": 2.06, "RPBE": 1.93, "optB86b-vdW": 1.91, "HSE06": 2.11}, "solution energy, eV": {"r²SCAN": 12.04, "PBEsol": 11.63, "RPBE": 11.59, "optB86b-vdW": 11.63}, "highest saddle over the guest's own element, eV": {"r²SCAN": 13.97, "PBEsol": 13.7, "RPBE": 13.52, "optB86b-vdW": 13.54}, "directions": "That barrier is for travel within the (0 0 1) plane or any equivalent.", "migration barrier in all three dimensions, eV": {"r²SCAN": 2.65, "PBEsol": 2.62, "RPBE": 2.55, "optB86b-vdW": 2.55}, "with the guest never resting on a host atom's site": {"lowest such form over the lowest of all, eV": {"r²SCAN": 1.49, "PBEsol": 1.58, "RPBE": 1.47, "optB86b-vdW": 1.45}, "migration barrier from that form, eV": {"r²SCAN": 0.45, "PBEsol": 0.48, "RPBE": 0.46, "optB86b-vdW": 0.45}}, "agreement": "r²SCAN, PBEsol, RPBE and optB86b-vdW put the migration barrier from 1.91 to 2.06 eV, a spread of 8% of r²SCAN's value."}, "rates": {"about": "Each is log₁₀ of a rate in s⁻¹, as ν exp(−E/kT) with that functional's energy. ν is 2.5 THz, the frequency in a sine-shaped well of the limiting hop's r²SCAN height, length and mass. That leaves out the entropy and the number of equivalent hops, which can add two or more decades, and an error of 0.1 eV is 0.75 decades at 400 °C.", "one interstitial's passages over the highest saddle": {"100 °C": {"r²SCAN": -13.7, "PBEsol": -15.4, "RPBE": -13.7, "optB86b-vdW": -13.3}, "400 °C": {"r²SCAN": -2.1, "PBEsol": -3.0, "RPBE": -2.1, "optB86b-vdW": -1.9}, "800 °C": {"r²SCAN": 3.3, "PBEsol": 2.7, "RPBE": 3.3, "optB86b-vdW": 3.4}}}, "the lowest form, in r²SCAN": {"form": "The guest is on a site of B, 0.03 Å from its centre. An atom of B (2.1 Å from the guest) lies off the sites, 1.68 Å from an atom of B.", "guest's nearest atoms' distances, Å": {"B": [2.0, 2.01, 2.01, 2.09], "Ti": [2.49, 2.51, 2.53, 2.53]}, "guest's Bader charge, e": -0.87, "guest's Bader volume, Å³": 14.3, "guest's moment, μB": 0.0, "relaxation volume, Å³": 25.5, "atoms around the guest (x y z from it, Å)": "B 1.73 1.00 -0.03; B -1.72 1.02 0.05; B 0.03 -2.01 0.05; B 1.10 0.64 -1.67; Ti -1.61 -0.93 -1.65; Ti -1.58 -0.92 1.71; Ti 1.60 -0.93 1.72; Ti 0.00 1.85 1.72; Ti 1.72 -1.18 -1.62; Ti -0.17 2.08 -1.62; B -3.07 0.01 0.04; B -1.52 -2.66 0.04; B 0.04 0.02 -3.10; B 1.53 2.70 0.07; B 3.11 -0.02 0.07; B -1.56 2.70 0.08; B 1.55 -2.70 0.08; B 0.01 0.00 3.24; B -3.02 -1.74 0.03"}, "the highest saddle, in r²SCAN": {"on a hop in which": "the guest moves 1.76 Å", "guest's nearest atoms' distances, Å": {"B": [2.08, 2.08, 2.08, 2.08], "Ti": [2.13, 2.13, 2.65, 2.65]}, "guest's Bader charge, e": -0.4, "guest's Bader volume, Å³": 12.8, "guest's moment, μB": 0.0, "relaxation volume, Å³": 25.8, "atoms around the guest (x y z from it, Å)": "B 0.00 0.93 -1.86; B 0.00 -0.93 -1.86; B 0.00 0.93 1.86; B 0.00 -0.93 1.86; Ti 2.13 0.00 0.00; Ti -2.13 0.00 0.00; Ti 0.00 2.65 0.00; Ti 0.00 -2.65 0.00; B 1.55 1.75 -1.66; B -1.55 -1.75 -1.66; B 1.55 -1.75 -1.66; B 1.55 1.75 1.66; B -1.55 1.75 -1.66; B 1.55 -1.75 1.66; B -1.55 -1.75 1.66; B -1.55 1.75 1.66"}, "path": {"about": "Energies here are r²SCAN's with the quicker settings, over form A, which is the lowest with the final ones. These hops can be repeated without end, and each round advances the guest by 1.51 Å along [1 1 0] on average.", "forms": {"A": {"energy, eV": 0.0, "form": "The guest is on a site of B, 0.03 Å from its centre. An atom of B (2.1 Å from the guest) lies off the sites, 1.68 Å from an atom of B."}, "B": {"energy, eV": 1.51, "form": "The guest lies off the sites, 1.61 Å from the nearest."}}, "hops": [{"from": "B", "to": "B", "in which": "the guest moves 1.76 Å", "top, eV": 1.93}]}, "run_times": ["r²SCAN relaxation of the perfect supercell, in our DFT code (192 atoms): 76 s on 16 vCPUs (AMD EPYC).", "r²SCAN single points at the full cutoff, on the fine mesh with a search for lower electronic states, and on the coarse mesh, in our DFT code, 4 runs (192 to 193 atoms): 638 to 1,297 s each on 16 vCPUs (AMD EPYC, Intel Xeon).", "single points in PBEsol, RPBE, optB86b-vdW, in our DFT code, 2 runs (192 to 193 atoms): 139 to 3,939 s each on 8 vCPUs (AMD EPYC, Intel Xeon).", "relaxations of a reference crystal or molecule in each functional, in our DFT code, 8 runs (1 to 36 atoms): 7 to 37 s each on 8 vCPUs (AMD EPYC, Intel Xeon).", "a search for forms and paths with the learned potential PET-OMat-S 1.0, which only proposes structures (193 atoms): 1,658 s on 8 vCPUs (Intel Xeon).", "a stretch of the search for the lowest path, which is many r²SCAN relaxations and elastic bands, in our DFT code, 2 runs (193 atoms): 1,930 to 2,733 s each on 16 vCPUs (Intel Xeon).", "r²SCAN single points at the full cutoff, on the fine mesh with a search for lower electronic states, and on the coarse mesh, in our DFT code (193 atoms): 600 s on 32 vCPUs (AMD EPYC).", "single points in HSE06, in our DFT code (193 atoms): 57 s on one H100."]}